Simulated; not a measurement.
{"formula": "Na6BeS4", "space_group": "P6_3mc", "property": "orbital make-up of the electronic states", "method": {"name": "r²SCAN, with Löwdin's projections of the states", "program": "our DFT code", "known_error": "In our tests on 61 crystals, our DFT code and VASP agreed within 0.05 eV on a centre and 1 point on a share nine times in ten, but another choice of orbitals often changes a share by 10 to 60% of itself, and typically moves a centre by 0.1 eV, or by 0.3 for an early metal's d and 0.7 for a metal's p."}, "notes": ["Our DFT code projects the states on free atoms' orbitals, made orthogonal by Löwdin's method, and our own script averages over energy, so counts and shares are approximate.", "A shell's centre is the mean energy of the middle 80% of its filled states, over all its element's atoms, and its marks are the means around their 10% and 90% points. Its count includes its share of the bonds, so a formally empty shell has one too.", "Energies are from the valence-band top, and states are counted down to −17 eV. A shell may have gaps between its marks, so its centre is a mean and needn't be a level. Weight in a distant band can pull a mark far out, and the centre too.", "The shares of the highest filled and the lowest empty state are means over any states that are degenerate with them. Those within 0.3 eV can differ, since a flatter band nearby can outweigh that state.", "The remaining notes are on the crystal's structure and ground state.", "The gap in r²SCAN is typically 20 to 30% too narrow, by our tests."], "caution": "Some of these results are doubtful; see the notes after them.", "structure": {"cell": {"a": 8.688, "c": 6.775}, "sites": [["Na", "6c", 0.147, 0.853, 0], ["Na", "6c", 0.4718, 0.5282, 0.3176], ["Be", "2b", "1/3", "2/3", 0.7082], ["S", "2b", "1/3", "2/3", 0.0288], ["S", "6c", 0.1956, 0.8044, 0.6052]], "relaxed_in": "r²SCAN", "starting_structure": "a guess, made by putting other elements into another crystal's structure, and relaxing or resizing it with learned potentials"}, "values": {"filled_shells": {"S 3p": {"electrons_per_atom": 5.2, "centre_eV": -1.17, "lower_mark_eV": -2.7, "upper_mark_eV": -0.2}}, "shares_within_0.3_eV_of_the_valence_band_top_percent": {"S 3p": 98, "the rest": 2}, "shares_within_0.3_eV_of_the_conduction_band_bottom_percent": {"S 3p": 6, "the rest": 94}, "shares_of_the_highest_filled_state_percent": {"S 3p": 98, "the rest": 2}, "shares_of_the_lowest_empty_state_percent": {"S 3p": 1, "the rest": 99}}, "ground_state": {"method": "r²SCAN", "program": "our DFT code", "energy_above_hull_meV_per_atom": 5, "magnetic_order": "none"}, "notes_on_the_results": {"notes": ["The rest of the states lies in shells that aren't named, such as most elements' outer s, or in no orbital, as between the atoms. At the conduction-band bottom it is so large that the named shells are a poor description. Most metals' empty p shells aren't projected on, so their neighbours' counts and shares take in part of that weight."]}, "run_times": {"this_property": ["Our DFT code, r²SCAN single point with density of states (22 atoms, 4×4×4 k-mesh, 8×8×8 k-mesh for the density of states): 31 s on 16 vCPUs (Intel Xeon)."]}}